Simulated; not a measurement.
{"series": "On the (110) face of a rutile dioxide, WCl₆ converts the oxide: a metal atom leaves with Cl ligands, and the rest of the reagent stays", "what_changes": "the compound", "about": "These values are gathered from the members' own records, and the series may have further members that aren't given here. A pair of members is compared in the methods that have both. The methods disagree on it if two put it in opposite orders, each by more than any stated margin, and it's otherwise too close to tell if one is within that margin. Signs are counted likewise. A percentage is null where the mean size is within the margin. Agreement between methods doesn't show that they're right.", "quantities": [{"quantity": "the energy of the conversion, in eV", "methods_and_checks": ["A model of a step in thermal atomic layer etching. Materials and reagents are varied systematically, so this pair needn't be a known or workable etch. Each value is the energy of its equation's right side less the left, so a large positive one is a very unfavourable step. What isn't in square brackets is a gas. Each gas is the one written molecule, though some would condense or form dimers, as those of Al and Ga do strongly. A conversion counts from the free reagent and the bare surface, so it includes the binding of all that stays. The merely adsorbed reagent may lie far lower, so a negative value doesn't show that the oxide is etched. Plane-wave PAW DFT, with no zero-point terms. Learned potentials proposed the structures, r²SCAN+rVV10 converged them, and any other method is a single point on those. RPBE has no dispersion term, so can put a state that dispersion binds, as it does a large adsorbed molecule, far too high. This sort of step hasn't been checked against measurements on surfaces. With two or more ligands on the atom, one search alone can miss a far lower form. "], "members": [{"member": "SnO₂", "note": "[surface] + WCl₆ → [converted surface, 2 Cl] + SnCl₄. In the converted surface, 1 of the surface's own O has changed site. That state's energy includes this, on which the methods can differ much. Its own record lists a doubt.", "r²SCAN+rVV10": -3.14, "HSE06-D3(BJ)": -3.51, "rev-vdW-DF2": -2.81, "RPBE": -2.47, "ωB97M-V": -3.96}, {"member": "TiO₂", "note": "[surface] + WCl₆ → [converted surface, 2 Cl] + TiCl₄. Its own record lists a doubt.", "r²SCAN+rVV10": -1.33, "HSE06-D3(BJ)": -1.37, "rev-vdW-DF2": -1.1, "RPBE": -0.49, "ωB97M-V": -1.56}], "agreement": {"margin": 0.03, "all methods but RPBE": {"on_each_member's_sign": {"agree": 2, "disagree": 0}, "on_each_pair's_order": {"agree": 1, "disagree": 0}}, "all methods": {"on_each_member's_sign": {"agree": 2, "disagree": 0}, "on_each_pair's_order": {"agree": 1, "disagree": 0}}, "HSE06-D3(BJ) against r²SCAN+rVV10": {"on_each_member's_sign": {"agree": 2, "disagree": 0}, "on_each_pair's_order": {"agree": 1, "disagree": 0}, "mean_difference": -0.205, "mean_absolute_difference_as_percent_of_the_mean_size": 9.2, "mean_absolute_difference_in_changes_between_members_as_percent_of_their_mean_size": 18.2}, "rev-vdW-DF2 against r²SCAN+rVV10": {"on_each_member's_sign": {"agree": 2, "disagree": 0}, "on_each_pair's_order": {"agree": 1, "disagree": 0}, "mean_difference": 0.28, "mean_absolute_difference_as_percent_of_the_mean_size": 12.5, "mean_absolute_difference_in_changes_between_members_as_percent_of_their_mean_size": 5.5}, "ωB97M-V against r²SCAN+rVV10": {"on_each_member's_sign": {"agree": 2, "disagree": 0}, "on_each_pair's_order": {"agree": 1, "disagree": 0}, "mean_difference": -0.525, "mean_absolute_difference_as_percent_of_the_mean_size": 23.5, "mean_absolute_difference_in_changes_between_members_as_percent_of_their_mean_size": 32.6}, "RPBE against r²SCAN+rVV10": {"on_each_member's_sign": {"agree": 2, "disagree": 0}, "on_each_pair's_order": {"agree": 1, "disagree": 0}, "mean_difference": 0.755, "mean_absolute_difference_as_percent_of_the_mean_size": 33.8, "mean_absolute_difference_in_changes_between_members_as_percent_of_their_mean_size": 9.4}}}]}